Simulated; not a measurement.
{"formula": "U2SbO2", "space_group": "I4/mmm", "property": "band gap", "method": {"name": "HSE06, without phonons or spin–orbit coupling", "program": "dft", "known_error": "In our tests HSE06 and r²SCAN disagreed on which magnets are half-metals, as on Co₂MnSi and Co₂FeSi, and we have no test of one spin's gap against measurement."}, "notes": ["HSE06 exaggerates a metal's splitting of the spins, and can make a half-metal of one that really has no such gap, or no moments.", "The calculation keeps the crystal's symmetry, so it could miss a gap that needs orbitals or charges to order, or atoms to pair.", "The remaining notes are on the crystal's structure and ground state.", "A partly filled 5f shell has several states in r²SCAN, and a calculation can end in one that is up to 0.1 eV per atom above the lowest, with another gap and another ranking of the magnetic orders. In our tests, r²SCAN's volumes for metals with moments on uranium ran from 4% too small to 7% too large.", "DFT can miss strong correlation in the 5f bands of uranium, so the real states at the Fermi level may be quite different.", "Without a U, r²SCAN can turn an insulating oxide or halide with moments into a metal.", "r²SCAN can give a metal moments that are too large, or that the real one lacks, and can choose the wrong order."], "caution": "Some of these results are doubtful; see the notes after them.", "values": {"band_gap_eV": 0.0, "gap_of_one_spin_eV": 1.18}, "structure": {"cell": {"a": 3.922, "c": 12.698}, "sites": [["U", "4e", 0, 0, 0.3502], ["Sb", "2a", 0, 0, 0], ["O", "4d", 0, 0.5, 0.25]], "relaxed_in": "r²SCAN", "starting_structure": "a guess, made by putting other elements into another crystal's structure, and relaxing or resizing it with learned potentials"}, "ground_state": {"method": "r²SCAN", "program": "dft", "energy_above_hull_meV_per_atom": 0, "band_gap_eV": 0.0, "band_gap_with_spin_orbit_eV": 0.0, "magnetic_order": "ferromagnetic"}, "notes_on_the_results": {"notes": ["It is a half-metal in HSE06: the minority spin has a gap of 1.18 eV, with the Fermi level about 0.6 eV above the gap's lower edge.", "HSE06's state is the lower of two that were found with the d or f orbitals filled differently, by 80 meV per atom.", "In r²SCAN it is a half-metal too.", "The remaining notes are on the crystal's structure and ground state.", "The ground state's moments on uranium are the spins alone, without the orbital moments that spin–orbit coupling brings. The real moments on uranium, and their order, may be quite different, and in many such metals they vanish.", "A distortion to a lower symmetry strains the crystal by up to 0.6% and shifts atoms by up to 0.01 Å, which is averaged out in the structure that is given."]}, "run_times": {"this_property": ["HSE06 single point with band energies, 3 runs (5 atoms, 147 k-points, bands at 11 k-points, spin-polarised): 3.4 to 8.2 min each on 16 vCPUs, summing to 15 min.", "PBEsol+U single point, 3 runs (5 atoms, 32 k-points, spin-polarised): 11 to 20 s each on 4 vCPUs (Intel Xeon), summing to 47 s.", "PBEsol+U search for the lowest filling of the orbitals (5 atoms, 32 k-points, spin-polarised, light settings): 3.8 min on 4 vCPUs (Intel Xeon).", "HSE06 single point with band energies, with its SCF unconverged, 2 runs (5 atoms, 147 k-points, bands at 11 k-points, spin-polarised): 58 to 90 s each on 16 vCPUs (Intel Xeon).", "Together these used 5.1 vCPU-hours."]}}